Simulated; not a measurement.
{"series": "Thermal ALD from Ni(CH2CHCH2)Cp and AlCl3 and then H2", "what_changes": "the film or its face", "about": "These values are gathered from the members' own records, and the series may have further members that aren't given here. A pair of members is compared in the methods that have both. The methods disagree on it if two put it in opposite orders, each by more than any stated margin, and it's otherwise too close to tell if one is within that margin. Signs are counted likewise. A percentage is null where the mean size is within the margin. Agreement between methods doesn't show that they're right.", "quantities": [{"quantity": "the lowest temperature at which the precursor by itself goes on depositing its metal, or a carbide, nitride, oxide or phosphide of it, in K", "methods_and_checks": ["Our own mean-field simulations of thermal ALD on one face of the film, every 25 °C from 50 to 650 °C, with rate constants from plane-wave DFT: rev-vdW-DF2's structures and vibrations, and each functional's single points. Doses are 10 Pa of the precursor for 2 s and 100 Pa of each co-reactant for 10 s. optB88-vdW is close kin to rev-vdW-DF2, and RPBE has no dispersion, which can give a molecule a false barrier to landing. The model has only the film's own surface and buries free carbon only where a quantity says so, so it can miss the decomposition that ends a real window. It assumes that by-products never return, so that an uphill cycle can run, that a dose of Si or B limits itself, and that just one layer of a compound film can react in a cycle, and mixes freely. It also assumes that H and a co-reactant's own species don't crowd the precursor's, though in DFT's layers they do. Many windows rest on that, so a note gives rev-vdW-DF2's value with shared crowding where it differs. Each cycle has its own list of steps, whose choice can change a carbon-bearing precursor's growth hundreds of times, and decide whether there is any. A full layer can jam, since a step's products need their whole size in it, which can give a false lack of growth. Growth can be very sensitive to those sizes: making one residue 7% smaller cut one cycle's a hundredfold, and giving fragments that differ only in H their own sizes, in place of one, moved some onsets by over 200 K, in several functionals alike. Growth counts as the film's where it's near its composition, the precursor doesn't go on depositing with its residues, and no one foreign solid stays favoured, with over one atom a nm² of its foreign elements on the face, through all the doses (in unlimited growth, the precursor's) of the last cycle, or of most of the last ones where they swing. One usually is after some dose, so a real film may be impure. Growth doesn't count as self-limited where a longer dose of the precursor, or of a co-reactant with Al or Zn, was found to raise the deposit steeply, to several layers. All four functionals put every checked deposition from a halide, a carbonyl or RuO4 too far uphill, by about half of its enthalpy's mean size, so a lack of growth, or etching, may be false even where they agree. This model missed our pass mark against published processes (70% of each outcome right, and temperatures within 50 K, better than guessing their median and 75% in order). So did an earlier version, whose cases guided its changes. It ran at its own doses, on flat faces, and is fitted to no case, but wasn't built blind to any. Growth counted, self-limited or not, at any temperature that the paper tried, unless one foreign solid stayed favoured. The figures are rev-vdW-DF2's. Its new cases are too few for a pass. Of 6 processes that grew the metal, it grew it in 3, but all of those are just old cases with one more dose. In 6 that grew an oxide or a nitride, it grew no metal, but nothing else either. For 7 precursors, its temperatures of decomposition were a mean 219 K from the published ones (42% of the absolute temperature; +162 K with its sign), or 120 K (23%; +40 K) if their carbon can become graphite, against 85 K for guessing their median. Many of the published ones are only upper bounds, and one is disputed. On the old cases, which are no test of the changes, it grew the metal in 19 of the 24 that did (RPBE in 4, and rev-vdW-DF2 in 2 if every adsorbate crowds every other), and wrongly in 3 of the 11 that didn't. It was off by 78 K (16%; +58 K) in 18 lowest reported temperatures of growth, against 47 K for guessing, and by 267 K (50%; +255 K) in 8 of decomposition, or 126 K (24%; +37 K) with graphite, against 86 K. Temperatures outside 50 to 650 °C count as those ends, and without graphite 9 of the 15 precursors didn't decompose below 650 °C. Most of the processes that grew the metal burn the ligands of Ru, Rh or Ir, and none confirms the model's growth from a chloride, or of a silicide or an aluminide. The model also missed our pass mark on published processes for Co, Cu, Ni, Pt, W and four nitrides, with no silicide or aluminide among them. They were listed beforehand, but the model was then changed after runs on closely related cycles, and a few weren't calculated. In rev-vdW-DF2 it grew the metal in 13 of 15 that did (7 if every adsorbate crowds every other, and 4 in RPBE), though two of those were only a Cu precursor's own decomposition. The count stayed at 13 until more of nitrogen's steps were added, which made it 14, but that came after these results had been seen, so the gain is no test. It grew the metal in just 2 of 12 more that had been set aside as poorer tests. It grew a conducting nitride in 2 of 10 that did, and only from 450 °C. Of 28 that gave an oxide, another nitride or nothing, it wrongly grew the conductor in 11 (4 with that crowding), and nothing in 14. With O₂ or O₃ as the only co-reactant, all 12 processes of Co, Cu, Ni and W really gave oxides, but it gave the metal in 7. It was off by a mean 122 K (23% of the absolute temperature; +89 K with its sign) in 11 lowest reported temperatures of growth, most of all on the nitrides, against 79 K for guessing their median. In 11 temperatures of decomposition, many only bounds and none on Cu or Ni, it was off by 264 K (51%; +264 K), or 135 K (26%; +84 K) with graphite, against 66 K. Those figures count as 650 °C the 2 that didn't grow below that, and the 7 that didn't decompose (1 with graphite)."], "members": [{"member": "NiAl(100)", "note": "Any metal from the precursor by itself grows at this compound face's rates, though it would soon cover the face, so such growth may be false. As the precursor lands, a ligand already lets go of much of its hold on the metal, so its binding includes that, and its first barriers aren't those of the whole molecule. Whether a search finds such a form is partly chance, and can make similar precursors' binding differ by over 2 eV. The precursor's carbon has no sink in the model's main runs, so any that stays shuts the face, and limits the growth by assumption. A lack of deposition by the precursor alone, or a window's upper end, is therefore no sign that it's stable. In the other limit, if its carbon can also become graphite with no barrier, which may be too easy, the precursor alone first goes on depositing at 450 °C in rev-vdW-DF2. Only bare C atoms and chains become graphite, so any other fragments can jam the face, and delay that by over 100 K.", "rev-vdW-DF2": 773.0, "optB88-vdW": 798.0}, {"member": "NiAl(110)", "note": "No temperature can be given in rev-vdW-DF2, r²SCAN+rVV10, optB88-vdW and RPBE. The precursor's carbon has no sink in the model's main runs, so any that stays shuts the face, and limits the growth by assumption. A lack of deposition by the precursor alone, or a window's upper end, is therefore no sign that it's stable. In the other limit, if its carbon can also become graphite with no barrier, which may be too easy, the precursor alone first goes on depositing at 400 °C in rev-vdW-DF2. Only bare C atoms and chains become graphite, so any other fragments can jam the face, and delay that by over 100 K."}, {"member": "Ni₂Al₃(10-11)", "note": "No temperature can be given in RPBE. Any metal from the precursor by itself grows at this compound face's rates, though it would soon cover the face, so such growth may be false. The precursor's carbon has no sink in the model's main runs, so any that stays shuts the face, and limits the growth by assumption. A lack of deposition by the precursor alone, or a window's upper end, is therefore no sign that it's stable. Only bare C atoms and chains become graphite, so any other fragments can jam the face, and delay that by over 100 K."}]}, {"quantity": "the lowest temperature at which one dose of the precursor by itself leaves a C atom a nm² in broken ligands, in K", "methods_and_checks": ["Our own mean-field simulations of thermal ALD on one face of the film, every 25 °C from 50 to 650 °C, with rate constants from plane-wave DFT: rev-vdW-DF2's structures and vibrations, and each functional's single points. Doses are 10 Pa of the precursor for 2 s and 100 Pa of each co-reactant for 10 s. optB88-vdW is close kin to rev-vdW-DF2, and RPBE has no dispersion, which can give a molecule a false barrier to landing. The model has only the film's own surface and buries free carbon only where a quantity says so, so it can miss the decomposition that ends a real window. It assumes that by-products never return, so that an uphill cycle can run, that a dose of Si or B limits itself, and that just one layer of a compound film can react in a cycle, and mixes freely. It also assumes that H and a co-reactant's own species don't crowd the precursor's, though in DFT's layers they do. Many windows rest on that, so a note gives rev-vdW-DF2's value with shared crowding where it differs. Each cycle has its own list of steps, whose choice can change a carbon-bearing precursor's growth hundreds of times, and decide whether there is any. A full layer can jam, since a step's products need their whole size in it, which can give a false lack of growth. Growth can be very sensitive to those sizes: making one residue 7% smaller cut one cycle's a hundredfold, and giving fragments that differ only in H their own sizes, in place of one, moved some onsets by over 200 K, in several functionals alike. Growth counts as the film's where it's near its composition, the precursor doesn't go on depositing with its residues, and no one foreign solid stays favoured, with over one atom a nm² of its foreign elements on the face, through all the doses (in unlimited growth, the precursor's) of the last cycle, or of most of the last ones where they swing. One usually is after some dose, so a real film may be impure. Growth doesn't count as self-limited where a longer dose of the precursor, or of a co-reactant with Al or Zn, was found to raise the deposit steeply, to several layers. All four functionals put every checked deposition from a halide, a carbonyl or RuO4 too far uphill, by about half of its enthalpy's mean size, so a lack of growth, or etching, may be false even where they agree. This model missed our pass mark against published processes (70% of each outcome right, and temperatures within 50 K, better than guessing their median and 75% in order). So did an earlier version, whose cases guided its changes. It ran at its own doses, on flat faces, and is fitted to no case, but wasn't built blind to any. Growth counted, self-limited or not, at any temperature that the paper tried, unless one foreign solid stayed favoured. The figures are rev-vdW-DF2's. Its new cases are too few for a pass. Of 6 processes that grew the metal, it grew it in 3, but all of those are just old cases with one more dose. In 6 that grew an oxide or a nitride, it grew no metal, but nothing else either. For 7 precursors, its temperatures of decomposition were a mean 219 K from the published ones (42% of the absolute temperature; +162 K with its sign), or 120 K (23%; +40 K) if their carbon can become graphite, against 85 K for guessing their median. Many of the published ones are only upper bounds, and one is disputed. On the old cases, which are no test of the changes, it grew the metal in 19 of the 24 that did (RPBE in 4, and rev-vdW-DF2 in 2 if every adsorbate crowds every other), and wrongly in 3 of the 11 that didn't. It was off by 78 K (16%; +58 K) in 18 lowest reported temperatures of growth, against 47 K for guessing, and by 267 K (50%; +255 K) in 8 of decomposition, or 126 K (24%; +37 K) with graphite, against 86 K. Temperatures outside 50 to 650 °C count as those ends, and without graphite 9 of the 15 precursors didn't decompose below 650 °C. Most of the processes that grew the metal burn the ligands of Ru, Rh or Ir, and none confirms the model's growth from a chloride, or of a silicide or an aluminide. The model also missed our pass mark on published processes for Co, Cu, Ni, Pt, W and four nitrides, with no silicide or aluminide among them. They were listed beforehand, but the model was then changed after runs on closely related cycles, and a few weren't calculated. In rev-vdW-DF2 it grew the metal in 13 of 15 that did (7 if every adsorbate crowds every other, and 4 in RPBE), though two of those were only a Cu precursor's own decomposition. The count stayed at 13 until more of nitrogen's steps were added, which made it 14, but that came after these results had been seen, so the gain is no test. It grew the metal in just 2 of 12 more that had been set aside as poorer tests. It grew a conducting nitride in 2 of 10 that did, and only from 450 °C. Of 28 that gave an oxide, another nitride or nothing, it wrongly grew the conductor in 11 (4 with that crowding), and nothing in 14. With O₂ or O₃ as the only co-reactant, all 12 processes of Co, Cu, Ni and W really gave oxides, but it gave the metal in 7. It was off by a mean 122 K (23% of the absolute temperature; +89 K with its sign) in 11 lowest reported temperatures of growth, most of all on the nitrides, against 79 K for guessing their median. In 11 temperatures of decomposition, many only bounds and none on Cu or Ni, it was off by 264 K (51%; +264 K), or 135 K (26%; +84 K) with graphite, against 66 K. Those figures count as 650 °C the 2 that didn't grow below that, and the 7 that didn't decompose (1 with graphite)."], "members": [{"member": "NiAl(100)", "note": "Perhaps lower in rev-vdW-DF2, r²SCAN+rVV10, optB88-vdW and RPBE. With shared crowding, 423 K. Any metal from the precursor by itself grows at this compound face's rates, though it would soon cover the face, so such growth may be false. As the precursor lands, a ligand already lets go of much of its hold on the metal, so its binding includes that, and its first barriers aren't those of the whole molecule. Whether a search finds such a form is partly chance, and can make similar precursors' binding differ by over 2 eV. The precursor's carbon has no sink in the model's main runs, so any that stays shuts the face, and limits the growth by assumption. A lack of deposition by the precursor alone, or a window's upper end, is therefore no sign that it's stable. In the other limit, if its carbon can also become graphite with no barrier, which may be too easy, the precursor alone first goes on depositing at 450 °C in rev-vdW-DF2. Only bare C atoms and chains become graphite, so any other fragments can jam the face, and delay that by over 100 K."}, {"member": "NiAl(110)", "note": "None up to 923 K in RPBE. Perhaps lower in r²SCAN+rVV10. The precursor's carbon has no sink in the model's main runs, so any that stays shuts the face, and limits the growth by assumption. A lack of deposition by the precursor alone, or a window's upper end, is therefore no sign that it's stable. In the other limit, if its carbon can also become graphite with no barrier, which may be too easy, the precursor alone first goes on depositing at 400 °C in rev-vdW-DF2. Only bare C atoms and chains become graphite, so any other fragments can jam the face, and delay that by over 100 K.", "rev-vdW-DF2": 423.0, "optB88-vdW": 473.0}, {"member": "Ni₂Al₃(10-11)", "note": "Perhaps lower in rev-vdW-DF2, r²SCAN+rVV10, optB88-vdW and RPBE. Any metal from the precursor by itself grows at this compound face's rates, though it would soon cover the face, so such growth may be false. The precursor's carbon has no sink in the model's main runs, so any that stays shuts the face, and limits the growth by assumption. A lack of deposition by the precursor alone, or a window's upper end, is therefore no sign that it's stable. Only bare C atoms and chains become graphite, so any other fragments can jam the face, and delay that by over 100 K."}]}, {"quantity": "the lowest temperature at which the precursor by itself goes on depositing if its carbon can also become graphite with no barrier, in K", "methods_and_checks": ["Our own mean-field simulations of thermal ALD on one face of the film, every 25 °C from 50 to 650 °C, with rate constants from plane-wave DFT: rev-vdW-DF2's structures and vibrations, and each functional's single points. Doses are 10 Pa of the precursor for 2 s and 100 Pa of each co-reactant for 10 s. optB88-vdW is close kin to rev-vdW-DF2, and RPBE has no dispersion, which can give a molecule a false barrier to landing. The model has only the film's own surface and buries free carbon only where a quantity says so, so it can miss the decomposition that ends a real window. It assumes that by-products never return, so that an uphill cycle can run, that a dose of Si or B limits itself, and that just one layer of a compound film can react in a cycle, and mixes freely. It also assumes that H and a co-reactant's own species don't crowd the precursor's, though in DFT's layers they do. Many windows rest on that, so a note gives rev-vdW-DF2's value with shared crowding where it differs. Each cycle has its own list of steps, whose choice can change a carbon-bearing precursor's growth hundreds of times, and decide whether there is any. A full layer can jam, since a step's products need their whole size in it, which can give a false lack of growth. Growth can be very sensitive to those sizes: making one residue 7% smaller cut one cycle's a hundredfold, and giving fragments that differ only in H their own sizes, in place of one, moved some onsets by over 200 K, in several functionals alike. Growth counts as the film's where it's near its composition, the precursor doesn't go on depositing with its residues, and no one foreign solid stays favoured, with over one atom a nm² of its foreign elements on the face, through all the doses (in unlimited growth, the precursor's) of the last cycle, or of most of the last ones where they swing. One usually is after some dose, so a real film may be impure. Growth doesn't count as self-limited where a longer dose of the precursor, or of a co-reactant with Al or Zn, was found to raise the deposit steeply, to several layers. All four functionals put every checked deposition from a halide, a carbonyl or RuO4 too far uphill, by about half of its enthalpy's mean size, so a lack of growth, or etching, may be false even where they agree. This model missed our pass mark against published processes (70% of each outcome right, and temperatures within 50 K, better than guessing their median and 75% in order). So did an earlier version, whose cases guided its changes. It ran at its own doses, on flat faces, and is fitted to no case, but wasn't built blind to any. Growth counted, self-limited or not, at any temperature that the paper tried, unless one foreign solid stayed favoured. The figures are rev-vdW-DF2's. Its new cases are too few for a pass. Of 6 processes that grew the metal, it grew it in 3, but all of those are just old cases with one more dose. In 6 that grew an oxide or a nitride, it grew no metal, but nothing else either. For 7 precursors, its temperatures of decomposition were a mean 219 K from the published ones (42% of the absolute temperature; +162 K with its sign), or 120 K (23%; +40 K) if their carbon can become graphite, against 85 K for guessing their median. Many of the published ones are only upper bounds, and one is disputed. On the old cases, which are no test of the changes, it grew the metal in 19 of the 24 that did (RPBE in 4, and rev-vdW-DF2 in 2 if every adsorbate crowds every other), and wrongly in 3 of the 11 that didn't. It was off by 78 K (16%; +58 K) in 18 lowest reported temperatures of growth, against 47 K for guessing, and by 267 K (50%; +255 K) in 8 of decomposition, or 126 K (24%; +37 K) with graphite, against 86 K. Temperatures outside 50 to 650 °C count as those ends, and without graphite 9 of the 15 precursors didn't decompose below 650 °C. Most of the processes that grew the metal burn the ligands of Ru, Rh or Ir, and none confirms the model's growth from a chloride, or of a silicide or an aluminide. The model also missed our pass mark on published processes for Co, Cu, Ni, Pt, W and four nitrides, with no silicide or aluminide among them. They were listed beforehand, but the model was then changed after runs on closely related cycles, and a few weren't calculated. In rev-vdW-DF2 it grew the metal in 13 of 15 that did (7 if every adsorbate crowds every other, and 4 in RPBE), though two of those were only a Cu precursor's own decomposition. The count stayed at 13 until more of nitrogen's steps were added, which made it 14, but that came after these results had been seen, so the gain is no test. It grew the metal in just 2 of 12 more that had been set aside as poorer tests. It grew a conducting nitride in 2 of 10 that did, and only from 450 °C. Of 28 that gave an oxide, another nitride or nothing, it wrongly grew the conductor in 11 (4 with that crowding), and nothing in 14. With O₂ or O₃ as the only co-reactant, all 12 processes of Co, Cu, Ni and W really gave oxides, but it gave the metal in 7. It was off by a mean 122 K (23% of the absolute temperature; +89 K with its sign) in 11 lowest reported temperatures of growth, most of all on the nitrides, against 79 K for guessing their median. In 11 temperatures of decomposition, many only bounds and none on Cu or Ni, it was off by 264 K (51%; +264 K), or 135 K (26%; +84 K) with graphite, against 66 K. Those figures count as 650 °C the 2 that didn't grow below that, and the 7 that didn't decompose (1 with graphite)."], "members": [{"member": "NiAl(100)", "note": "With shared crowding, 773 K. Any metal from the precursor by itself grows at this compound face's rates, though it would soon cover the face, so such growth may be false. As the precursor lands, a ligand already lets go of much of its hold on the metal, so its binding includes that, and its first barriers aren't those of the whole molecule. Whether a search finds such a form is partly chance, and can make similar precursors' binding differ by over 2 eV. The precursor's carbon has no sink in the model's main runs, so any that stays shuts the face, and limits the growth by assumption. A lack of deposition by the precursor alone, or a window's upper end, is therefore no sign that it's stable. In the other limit, if its carbon can also become graphite with no barrier, which may be too easy, the precursor alone first goes on depositing at 450 °C in rev-vdW-DF2. Only bare C atoms and chains become graphite, so any other fragments can jam the face, and delay that by over 100 K.", "rev-vdW-DF2": 723.0, "r²SCAN+rVV10": 723.0, "optB88-vdW": 698.0, "RPBE": 698.0}, {"member": "NiAl(110)", "note": "No temperature can be given in RPBE. The precursor's carbon has no sink in the model's main runs, so any that stays shuts the face, and limits the growth by assumption. A lack of deposition by the precursor alone, or a window's upper end, is therefore no sign that it's stable. In the other limit, if its carbon can also become graphite with no barrier, which may be too easy, the precursor alone first goes on depositing at 400 °C in rev-vdW-DF2. Only bare C atoms and chains become graphite, so any other fragments can jam the face, and delay that by over 100 K.", "rev-vdW-DF2": 673.0, "r²SCAN+rVV10": 648.0, "optB88-vdW": 698.0}, {"member": "Ni₂Al₃(10-11)", "note": "With shared crowding, 798 K. Any metal from the precursor by itself grows at this compound face's rates, though it would soon cover the face, so such growth may be false. The precursor's carbon has no sink in the model's main runs, so any that stays shuts the face, and limits the growth by assumption. A lack of deposition by the precursor alone, or a window's upper end, is therefore no sign that it's stable. Only bare C atoms and chains become graphite, so any other fragments can jam the face, and delay that by over 100 K."}]}, {"quantity": "the width of the film's window of self-limited growth up to 400 °C, in K (25 for each temperature in it)", "methods_and_checks": ["Our own mean-field simulations of thermal ALD on one face of the film, every 25 °C from 50 to 650 °C, with rate constants from plane-wave DFT: rev-vdW-DF2's structures and vibrations, and each functional's single points. Doses are 10 Pa of the precursor for 2 s and 100 Pa of each co-reactant for 10 s. optB88-vdW is close kin to rev-vdW-DF2, and RPBE has no dispersion, which can give a molecule a false barrier to landing. The model has only the film's own surface and buries free carbon only where a quantity says so, so it can miss the decomposition that ends a real window. It assumes that by-products never return, so that an uphill cycle can run, that a dose of Si or B limits itself, and that just one layer of a compound film can react in a cycle, and mixes freely. It also assumes that H and a co-reactant's own species don't crowd the precursor's, though in DFT's layers they do. Many windows rest on that, so a note gives rev-vdW-DF2's value with shared crowding where it differs. Each cycle has its own list of steps, whose choice can change a carbon-bearing precursor's growth hundreds of times, and decide whether there is any. A full layer can jam, since a step's products need their whole size in it, which can give a false lack of growth. Growth can be very sensitive to those sizes: making one residue 7% smaller cut one cycle's a hundredfold, and giving fragments that differ only in H their own sizes, in place of one, moved some onsets by over 200 K, in several functionals alike. Growth counts as the film's where it's near its composition, the precursor doesn't go on depositing with its residues, and no one foreign solid stays favoured, with over one atom a nm² of its foreign elements on the face, through all the doses (in unlimited growth, the precursor's) of the last cycle, or of most of the last ones where they swing. One usually is after some dose, so a real film may be impure. Growth doesn't count as self-limited where a longer dose of the precursor, or of a co-reactant with Al or Zn, was found to raise the deposit steeply, to several layers. All four functionals put every checked deposition from a halide, a carbonyl or RuO4 too far uphill, by about half of its enthalpy's mean size, so a lack of growth, or etching, may be false even where they agree. This model missed our pass mark against published processes (70% of each outcome right, and temperatures within 50 K, better than guessing their median and 75% in order). So did an earlier version, whose cases guided its changes. It ran at its own doses, on flat faces, and is fitted to no case, but wasn't built blind to any. Growth counted, self-limited or not, at any temperature that the paper tried, unless one foreign solid stayed favoured. The figures are rev-vdW-DF2's. Its new cases are too few for a pass. Of 6 processes that grew the metal, it grew it in 3, but all of those are just old cases with one more dose. In 6 that grew an oxide or a nitride, it grew no metal, but nothing else either. For 7 precursors, its temperatures of decomposition were a mean 219 K from the published ones (42% of the absolute temperature; +162 K with its sign), or 120 K (23%; +40 K) if their carbon can become graphite, against 85 K for guessing their median. Many of the published ones are only upper bounds, and one is disputed. On the old cases, which are no test of the changes, it grew the metal in 19 of the 24 that did (RPBE in 4, and rev-vdW-DF2 in 2 if every adsorbate crowds every other), and wrongly in 3 of the 11 that didn't. It was off by 78 K (16%; +58 K) in 18 lowest reported temperatures of growth, against 47 K for guessing, and by 267 K (50%; +255 K) in 8 of decomposition, or 126 K (24%; +37 K) with graphite, against 86 K. Temperatures outside 50 to 650 °C count as those ends, and without graphite 9 of the 15 precursors didn't decompose below 650 °C. Most of the processes that grew the metal burn the ligands of Ru, Rh or Ir, and none confirms the model's growth from a chloride, or of a silicide or an aluminide. The model also missed our pass mark on published processes for Co, Cu, Ni, Pt, W and four nitrides, with no silicide or aluminide among them. They were listed beforehand, but the model was then changed after runs on closely related cycles, and a few weren't calculated. In rev-vdW-DF2 it grew the metal in 13 of 15 that did (7 if every adsorbate crowds every other, and 4 in RPBE), though two of those were only a Cu precursor's own decomposition. The count stayed at 13 until more of nitrogen's steps were added, which made it 14, but that came after these results had been seen, so the gain is no test. It grew the metal in just 2 of 12 more that had been set aside as poorer tests. It grew a conducting nitride in 2 of 10 that did, and only from 450 °C. Of 28 that gave an oxide, another nitride or nothing, it wrongly grew the conductor in 11 (4 with that crowding), and nothing in 14. With O₂ or O₃ as the only co-reactant, all 12 processes of Co, Cu, Ni and W really gave oxides, but it gave the metal in 7. It was off by a mean 122 K (23% of the absolute temperature; +89 K with its sign) in 11 lowest reported temperatures of growth, most of all on the nitrides, against 79 K for guessing their median. In 11 temperatures of decomposition, many only bounds and none on Cu or Ni, it was off by 264 K (51%; +264 K), or 135 K (26%; +84 K) with graphite, against 66 K. Those figures count as 650 °C the 2 that didn't grow below that, and the 7 that didn't decompose (1 with graphite)."], "members": [{"member": "NiAl(100)", "note": "Any metal from the precursor by itself grows at this compound face's rates, though it would soon cover the face, so such growth may be false. As the precursor lands, a ligand already lets go of much of its hold on the metal, so its binding includes that, and its first barriers aren't those of the whole molecule. Whether a search finds such a form is partly chance, and can make similar precursors' binding differ by over 2 eV. The precursor's carbon has no sink in the model's main runs, so any that stays shuts the face, and limits the growth by assumption. A lack of deposition by the precursor alone, or a window's upper end, is therefore no sign that it's stable. In the other limit, if its carbon can also become graphite with no barrier, which may be too easy, the precursor alone first goes on depositing at 450 °C in rev-vdW-DF2. Only bare C atoms and chains become graphite, so any other fragments can jam the face, and delay that by over 100 K.", "rev-vdW-DF2": 0.0, "r²SCAN+rVV10": 0.0, "optB88-vdW": 0.0, "RPBE": 0.0}, {"member": "NiAl(110)", "note": "The precursor's carbon has no sink in the model's main runs, so any that stays shuts the face, and limits the growth by assumption. A lack of deposition by the precursor alone, or a window's upper end, is therefore no sign that it's stable. In the other limit, if its carbon can also become graphite with no barrier, which may be too easy, the precursor alone first goes on depositing at 400 °C in rev-vdW-DF2. Only bare C atoms and chains become graphite, so any other fragments can jam the face, and delay that by over 100 K.", "rev-vdW-DF2": 0.0, "r²SCAN+rVV10": 50.0, "optB88-vdW": 0.0, "RPBE": 0.0}, {"member": "Ni₂Al₃(10-11)", "note": "Any metal from the precursor by itself grows at this compound face's rates, though it would soon cover the face, so such growth may be false. The precursor's carbon has no sink in the model's main runs, so any that stays shuts the face, and limits the growth by assumption. A lack of deposition by the precursor alone, or a window's upper end, is therefore no sign that it's stable. Only bare C atoms and chains become graphite, so any other fragments can jam the face, and delay that by over 100 K.", "rev-vdW-DF2": 0.0, "r²SCAN+rVV10": 0.0, "optB88-vdW": 0.0, "RPBE": 0.0}], "agreement": {"margin": 25.0, "all methods but RPBE": {"on_each_member's_sign": {"agree": 0, "disagree": 0, "too_close_to_tell": 3}, "on_each_pair's_order": {"agree": 0, "disagree": 0, "too_close_to_tell": 3}}, "all methods": {"on_each_member's_sign": {"agree": 0, "disagree": 0, "too_close_to_tell": 3}, "on_each_pair's_order": {"agree": 0, "disagree": 0, "too_close_to_tell": 3}}, "r²SCAN+rVV10 against rev-vdW-DF2": {"on_each_member's_sign": {"agree": 0, "disagree": 0, "too_close_to_tell": 3}, "on_each_pair's_order": {"agree": 0, "disagree": 0, "too_close_to_tell": 3}, "mean_difference": 16.7, "mean_absolute_difference_as_percent_of_the_mean_size": null, "mean_absolute_difference_in_changes_between_members_as_percent_of_their_mean_size": null}, "optB88-vdW against rev-vdW-DF2": {"on_each_member's_sign": {"agree": 0, "disagree": 0, "too_close_to_tell": 3}, "on_each_pair's_order": {"agree": 0, "disagree": 0, "too_close_to_tell": 3}, "mean_difference": 0.0, "mean_absolute_difference_as_percent_of_the_mean_size": null, "mean_absolute_difference_in_changes_between_members_as_percent_of_their_mean_size": null}, "RPBE against rev-vdW-DF2": {"on_each_member's_sign": {"agree": 0, "disagree": 0, "too_close_to_tell": 3}, "on_each_pair's_order": {"agree": 0, "disagree": 0, "too_close_to_tell": 3}, "mean_difference": 0.0, "mean_absolute_difference_as_percent_of_the_mean_size": null, "mean_absolute_difference_in_changes_between_members_as_percent_of_their_mean_size": null}}}]}